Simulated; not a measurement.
{"title": "Ordered monolayers of R–SH (R = octyl) on bare CoSi₂(111), ending in a Si–Co–Si trilayer", "method": "Plane-wave PAW DFT in VASP 6.6.1, at 0 K with no vibrations. rev-vdW-DF2 relaxed the structures, and r²SCAN+rVV10, optB88-vdW and BEEF-vdW are single points on those. The three vdW-DFs use VASP's recommended PAW datasets at 500 eV, and r²SCAN+rVV10 harder ones at 600 eV. The single points have real-space projectors, a dipole correction and on a metal a finer mesh of k-points than the relaxations. Smearing is Gaussian, of 0.15 eV on a metal and otherwise 0.03, and energies are extrapolated to none. At each density, rigid molecules with extended chains were packed from random starts, the learned potential PET-MAD-S with D3 relaxed and varied the best of those, and DFT relaxed the lowest few. The free molecule is the lowest of up to four conformers, with its chain extended.", "known_errors": "This kind of calculation missed our marks against measured monolayers, each of which was compared at its measured density, or else at the one with the lowest energy per molecule. For 33 layers the change of work function was off by 0.5 to 0.6 eV (69 to 87%, by the functional), mostly too negative, which is about as poor as guessing one value. Only 8 of those were measured from a clean face, and there rev-vdW-DF2 was off by 0.4 eV (56%). The tilts of 22 were off by 23° (109%), mostly too large. The thicknesses of 13 were off by 18%, and the densities of 18 by 19%, both mostly too small. The energies are unchecked. A second, harder search of 55 random layers found a packing over 0.1 eV lower for 3 of them, by up to 0.3 eV (16%). It moved their changes of work function, which depend strongly on the packing, by about 0.14 eV (12%) on average, and by up to 1.6 eV. Finer k-points moved 16 layers' energies by at most 0.02 eV (0.3% on average). The layer is a perfect crystal with at most three molecules in its cell, on a flat face. So small a cell can space the heads unevenly, which overstates a layer's crowding. A real layer has disordered chains, domains and pinholes, and may rebuild the face, as thiolates do on Cu, Ag and Au by binding adatoms. The search started from the stated form of the head, with acidic protons free to move, so another form may be lower. No barrier to forming the layer, or to its falling apart, was calculated. The energies leave out the entropy that a gas loses on binding, and any solvent, so they don't by themselves say which density forms. ", "face": {"name": "bare CoSi₂(111), ending in a Si–Co–Si trilayer", "made": "The slab was cut from the bulk crystal, with 3 Si–Co–Si trilayers. The lowest is held at the bulk's places. It keeps the lattice constants of r²SCAN+rVV10, and was relaxed again in each layer's own cell."}, "molecule": {"formula": "C₈H₁₈S", "smiles": "SCCCCCCCC", "R": "octyl"}, "equation": "R–SH → RS* + ½ H₂", "notation": "* marks what is on the face, and a negative energy is downhill from the clean face and the gas. A tilt is from the face's normal, and the thickness runs from the clean face's highest atom to each molecule's highest, both other than H, and is averaged over the cell's molecules. The change of work function is that of the vacuum level over the face, against that under the slab.", "layers": [{"molecules_per_nm²": 5.47, "area_per_molecule_Å²": 18.3, "molecules_in_the_cell": 2, "k_points": "7×7", "energy_per_area_in_rev-vdW-DF2_eV_per_nm²": -6.8, "work_function_of_the_clean_slab_eV": {"rev-vdW-DF2": 5.31, "r²SCAN+rVV10": 5.34, "optB88-vdW": 5.31, "BEEF-vdW": 5.36}, "gauche_bonds_within_the_cell's_tails": 0, "each_molecule's_bonds_to_the_face_Å": ["S–Si 2.22, S–Co 2.30", "S–Si 2.22, S–Co 2.30"], "packings_relaxed_with_the_potential": 80, "DFT's_other_packings_above_it_eV_per_molecule": [0.01, 0.18]}, {"molecules_per_nm²": 4.1, "area_per_molecule_Å²": 24.4, "molecules_in_the_cell": 2, "k_points": "6×6", "energy_per_area_in_rev-vdW-DF2_eV_per_nm²": -7.8, "work_function_of_the_clean_slab_eV": {"rev-vdW-DF2": 5.32, "r²SCAN+rVV10": 5.34, "optB88-vdW": 5.32, "BEEF-vdW": 5.37}, "gauche_bonds_within_the_cell's_tails": 0, "each_molecule's_bonds_to_the_face_Å": ["S–Si 2.24, S–Co 2.33", "S–Si 2.20, S–Co 2.32"], "packings_relaxed_with_the_potential": 80, "DFT's_other_packings_above_it_eV_per_molecule": [0.13, 0.13]}, {"molecules_per_nm²": 3.28, "area_per_molecule_Å²": 30.5, "molecules_in_the_cell": 2, "k_points": "5×7", "energy_per_area_in_rev-vdW-DF2_eV_per_nm²": -6.7, "work_function_of_the_clean_slab_eV": {"rev-vdW-DF2": 5.32, "r²SCAN+rVV10": 5.34, "optB88-vdW": 5.31, "BEEF-vdW": 5.37}, "gauche_bonds_within_the_cell's_tails": 0, "each_molecule's_bonds_to_the_face_Å": ["S–Si 2.22, S–Co 2.31", "S–Si 2.25, S–Co 2.30"], "packings_relaxed_with_the_potential": 80, "DFT's_other_packings_above_it_eV_per_molecule": [0.08, 0.09]}], "between_the_densities": {"molecules_per_nm²_with_the_lowest_energy_per_molecule": {"rev-vdW-DF2": 3.28, "r²SCAN+rVV10": 3.28, "optB88-vdW": 3.28, "BEEF-vdW": 3.28}, "one_density_is_within_0.05_eV_of_the_lowest_in_every_method": true, "energy_of_each_added_molecule_eV": {"from 3.28 to 4.10 per nm²": {"rev-vdW-DF2": -1.4, "r²SCAN+rVV10": -1.5, "optB88-vdW": -1.5, "BEEF-vdW": -1.1}}, "note": "An added molecule's energy is a small difference between two layers, which magnifies their errors several times."}, "structure_of_one_layer": {"molecules_per_nm²": 4.1, "cell_Å": [[-7.506, 0.0, 0.0], [0.0, -6.5, 0.0], [0.0, 0.0, 36.0]], "atoms_Å": ["Si -1.88 -3.25 1.00 held", "Co -1.88 -1.08 1.77 held", "Si -3.75 -2.17 2.53 held", "Si -5.64 -1.09 4.03", "Co -7.51 -2.15 4.87", "Si -7.50 -0.00 5.76", "Si -3.78 -2.16 7.15", "Co -5.63 -3.27 7.98", "Si -5.61 -1.19 8.71", "Si -5.63 -3.25 1.00 held", "Co -5.63 -1.08 1.77 held", "Si 0.00 -2.17 2.53 held", "Si -1.88 -1.09 4.03", "Co -3.76 -2.15 4.87", "Si -3.75 0.01 5.76", "Si -7.51 -2.17 7.15", "Co -1.88 -3.26 7.97", "Si -1.89 -1.16 8.64", "Si 0.00 0.00 1.00 held", "Co 0.00 -4.33 1.77 held", "Si -1.88 -5.42 2.53 held", "Si -3.75 -4.35 4.05", "Co -5.63 -5.44 4.91", "Si -5.64 -3.26 5.67", "Si -1.87 -5.45 7.23", "Co -3.73 0.01 8.17", "Si -3.73 -4.25 8.64", "Si -3.75 0.00 1.00 held", "Co -3.75 -4.33 1.77 held", "Si -5.63 -5.42 2.53 held", "Si -7.51 -4.35 4.05", "Co -1.87 -5.45 4.92", "Si -1.88 -3.26 5.67", "Si -5.63 -5.46 7.22", "Co -7.45 -0.03 8.19", "Si -7.51 -4.27 8.64", "S -4.27 -0.51 10.37", "C -5.18 0.78 11.32", "C -4.30 1.75 12.12", "C -5.18 2.38 13.20", "C -4.57 3.56 13.97", "C -5.44 3.94 15.17", "C -5.03 5.21 15.91", "C -5.95 5.51 17.10", "C -5.57 6.79 17.85", "H -5.82 0.21 12.01", "H -5.84 1.34 10.63", "H -3.88 2.52 11.45", "H -3.45 1.22 12.58", "H -5.47 1.59 13.93", "H -6.13 2.72 12.74", "H -4.45 4.42 13.29", "H -3.55 3.29 14.32", "H -6.49 4.04 14.83", "H -5.45 3.09 15.88", "H -3.99 5.12 16.26", "H -5.04 6.07 15.21", "H -5.93 4.65 17.80", "H -6.99 5.58 16.74", "H -5.60 7.67 17.17", "H -6.26 6.99 18.68", "H -4.55 6.73 18.25", "S -0.79 -0.27 10.33", "C -0.29 -1.71 11.37", "C -1.04 -1.59 12.70", "C -0.66 -0.35 13.50", "C -1.56 -0.07 14.70", "C -1.21 1.26 15.38", "C -2.10 1.59 16.58", "C -1.76 2.93 17.22", "C -2.67 3.29 18.39", "H 0.81 -1.68 11.51", "H -0.55 -2.63 10.83", "H -0.85 -2.51 13.29", "H -2.13 -1.59 12.49", "H -0.69 0.53 12.83", "H 0.39 -0.43 13.84", "H -1.48 -0.89 15.43", "H -2.61 -0.05 14.37", "H -0.15 1.24 15.70", "H -1.29 2.07 14.63", "H -3.16 1.59 16.25", "H -2.02 0.78 17.33", "H -1.83 3.72 16.44", "H -0.71 2.93 17.55", "H -2.58 2.54 19.20", "H -2.42 4.27 18.82", "H -3.73 3.31 18.08"]}, "run_times": ["rev-vdW-DF2 relaxation of a molecule in VASP, with the learned potential PET-MAD-S choosing the steps, 2 runs (27 atoms): 268 to 273 s each on 32 vCPUs (AMD EPYC).", "single points of a molecule in VASP, in rev-vdW-DF2, optB88-vdW, BEEF-vdW (27 atoms): 271 s on 32 vCPUs (AMD EPYC).", "single points of a molecule in VASP, in r²SCAN+rVV10 (27 atoms): 659 s on 32 vCPUs (AMD EPYC).", "rev-vdW-DF2 relaxation of a molecule in VASP, with the learned potential PET-MAD-S choosing the steps (2 atoms): 160 s on 8 vCPUs (AMD EPYC).", "single points of a molecule in VASP, in rev-vdW-DF2, optB88-vdW, BEEF-vdW (2 atoms): 206 s on 8 vCPUs (AMD EPYC).", "single points of a molecule in VASP, in r²SCAN+rVV10 (2 atoms): 183 s on 8 vCPUs (AMD EPYC).", "search over packings with the learned potential PET-MAD-S and D3, 3 runs (79 to 97 atoms): 281 to 615 s each on 32 vCPUs (AMD EPYC, Intel Xeon).", "rev-vdW-DF2 relaxation in VASP, with the learned potential PET-MAD-S choosing the steps, 9 runs (79 to 97 atoms): 1,218 to 4,120 s each on 32 vCPUs (AMD EPYC, Intel Xeon).", "rev-vdW-DF2 relaxation in VASP, with the learned potential PET-MAD-S choosing the steps, 7 runs (27 to 45 atoms): 1,012 to 2,683 s each on 16 vCPUs (AMD EPYC, Intel Xeon).", "single points in VASP, in rev-vdW-DF2, optB88-vdW, BEEF-vdW, 4 runs (79 to 97 atoms): 1,929 to 2,407 s each on 32 vCPUs (AMD EPYC, Intel Xeon).", "single points in VASP, in r²SCAN+rVV10, 6 runs (27 to 97 atoms): 3,379 to 7,799 s each on 32 vCPUs (AMD EPYC, Intel Xeon).", "single points in VASP, in rev-vdW-DF2, with spin, 3 runs (79 to 97 atoms): 829 to 1,554 s each on 32 vCPUs (AMD EPYC, Intel Xeon).", "single points in VASP, in rev-vdW-DF2, optB88-vdW, BEEF-vdW, 4 runs (27 to 45 atoms): 2,097 to 4,440 s each on 16 vCPUs (AMD EPYC, Intel Xeon)."]}